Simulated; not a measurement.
{"formula": "CsCdCmTe3", "space_group": "Cmcm", "property": "magnetic ground state among collinear orders", "method": {"name": "r²SCAN+rVV10", "program": "dft", "known_error": "On compounds of Ce, Yb and the actinides in our tests, it told rightly whether a magnet has a net moment or is an antiferromagnet in 29 of 41, and gave moments to 30 of 43 that have no magnetic order."}, "notes": ["The moments are spins alone, and a site's is that within a sphere whose radius is about 0.4 of its atom's shortest bond.", "The values with spin–orbit coupling rest on a further run, with no atom moved and the spins started along c. All the others leave it out.", "Nearly all the compounds of Cm from which the hull is built are copies of like elements' compounds, so a missing competing phase is likelier than usual.", "The gap in r²SCAN+rVV10 is typically 20 to 30% too narrow, by our tests.", "With spin–orbit coupling a gap in r²SCAN+rVV10 is usually too narrow, so it needn't be nearer the real one than the gap without."], "caution": "Some of these results are doubtful; see the notes after them.", "values": {"magnetic_order": "antiferromagnetic", "kind_of_order_is_decided_in_this_method": true, "net_moment_μB_per_formula_unit": 0.0, "site_moments_μB": {"Cm": [6.84, -6.84]}, "with_spin_orbit": {"sizes_of_spin_moments_μB": {"Cm": 6.68}}, "without_it_on_the_same_k_points": {"sizes_of_spin_moments_μB": {"Cm": 6.84}}, "list_of_orders": [{"order": "the ground state's order (spins opposed in all of the Cm–Cm pairs at 4.55 Å, all at 5.96 Å and half at 8.65 Å)", "energy_meV_per_magnetic_atom": -5.3}, {"order": "spins opposed in all of the Cm–Cm pairs at 4.55 Å, half at 5.96 Å and half at 8.65 Å", "energy_meV_per_magnetic_atom": -4.2}, {"order": "spins opposed in all of the Cm–Cm pairs at 4.55 Å, none at 5.96 Å and half at 8.65 Å", "energy_meV_per_magnetic_atom": -3.6}, {"order": "spins opposed in none of the Cm–Cm pairs at 4.55 Å, all at 5.96 Å and none at 8.65 Å", "energy_meV_per_magnetic_atom": -1.7}, {"order": "parallel spins", "energy_meV_per_magnetic_atom": 0}]}, "structure": {"cell": {"a": 4.55, "b": 16.683, "c": 11.915}, "sites": [["Cs", "4c", 0, 0.2524, 0.25], ["Cd", "4c", 0, 0.5408, 0.25], ["Cm", "4a", 0, 0, 0], ["Te", "4c", 0, 0.9358, 0.25], ["Te", "8f", 0, 0.3734, 0.5486]], "relaxed_in": "r²SCAN+rVV10", "starting_structure": "a guess, made by putting other elements into another crystal's structure, with its cell estimated from like compounds, by learned potentials and a fit to DFT's volumes"}, "ground_state": {"method": "r²SCAN+rVV10", "program": "dft", "energy_above_hull_meV_per_atom": 0}, "notes_on_the_results": {"notes": ["By their coarse meshes of k-points, the list's energies can be several meV off.", "Spins are opposed in all of the Cm–Cm pairs at 4.55 Å and in all at 5.96 Å. The spins form alternating (112) layers, 3.5 Å apart. The pairs that Te bridges at over 140° are Cm–Te–Cm at 5.96 Å (140°), all opposed.", "This is the lowest state found from nine collinear starts. The list's distances and energies, per Cm, are from rougher runs with fewer k-points, on the structure relaxed from parallel spins. With the two compared states relaxed and with the full k-points, this state lies 3.7 meV per Cm below parallel spins. The list leaves out further states, from −1.6 up.", "The ground state's band edges weren't searched for again with spin–orbit coupling, so its gap with that may be too wide."]}}